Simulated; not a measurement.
{"reaction": "TiH(CH3)Cp2 + H2 → TiH2Cp2 + CH4", "what": "Hydrogenolysis in the gas: one H of H2 takes the place of CH3 on Ti, and that leaves with the other.", "abbreviations": {"Cp": "cyclopentadienyl, C5H5"}, "about": "One reaction of two uncharged molecules in the gas. The first is a precursor for atomic layer or chemical vapour deposition, a fragment of one or the product of its earlier exchanges, and the other a co-reactant, etchant, by-product or radical that it may meet. Such reactions run where doses overlap, and are only analogues of those on a surface. The reaction was listed by rule, so the same pair may react faster in another way, and its molecules may never have been made. Each is taken as a monomer, though some, such as BH3 and many of Al's, dimerise. Formulas show which atoms are joined, and no multiple bonds.", "method": {"program": "PySCF 2.15.1, in Gaussian basis sets with density fitting. Elements beyond Kr have scalar-relativistic core potentials, and lighter ones no relativity.", "search": "The learned potential OrbMol-v2 searched each molecule's shapes, conformers and spins. It sought the path from random guesses with the bonds half made, and by drawing the free molecules together, and followed each saddle down on both sides. Isomers of one complex are taken to interconvert freely.", "structures": "The lowest few forms of each molecule and the lowest path's saddles were relaxed in ωB97X-D3(BJ), in def2-TZVP with def2-SVP on C and H. So were that path's intermediates, and the reactants' complex and the deepest one where the potential binds them by over 34 kJ/mol, in one whole spin. That functional also gave the harmonic vibrations (by finite differences), the dipoles, the Mayer bond orders and the Hirshfeld charges, whose free atoms are spherical, spin-restricted Hartree–Fock ones.", "energies": "Single points on those structures in def2-TZVPD, with no counterpoise correction. ωB97M-V is the main method, and each molecule has the spin that is lowest in it. Open shells are unrestricted, and so is a singlet saddle, pair's complex or molecule with a partly filled d shell, where ωB97X-D3(BJ) finds that lower. Those states were tested for stability only in that functional, from which the others start. The d⁰ molecules of Cr, Ru and Os were tested too, unless a doubt says otherwise, but are taken as open shells only where all four functionals prefer that by 8 kJ/mol or more, since exact exchange favours it. Other singlet molecules are restricted and untested. r²SCAN has no exact exchange, and usually puts barriers too low. Spin–orbit coupling is left out, but for the levels of free O, OH and halogen atoms, which are from separate first-order PBE0 runs in our DFT code.", "thermal_terms": "Ideal gases at 1 bar, of rigid rotors with unscaled harmonic vibrations, each in one conformer. The entropy of modes under about 100 cm⁻¹ is damped by Grimme's formula. All the methods share these terms.", "rates": "Transition-state theory from the free reactants over each saddle, with Eckart's tunnelling. That is in series with their meeting, as hard spheres 5 Å across, and with the products' parting, by detailed balance with such a meeting (or for a single product, with its falling apart at kT/h). They're forward rates, in the limit of high pressure, with any complex in a steady state. An error of 10 kJ/mol changes one eightfold at 300 °C. The shared entropies' error can be tenfold too, and isn't in the spread."}, "known_errors": ["Against measurements on small molecules, ωB97M-V missed three of our five marks. Its reaction enthalpies are off by 7 kJ/mol on average (8%) in 27 cases with no transition metal, which passed, and by 20 (24%) in 14 with one, which missed. Its 16 rates of abstraction are off threefold on average, which passed. Its 12 other rates are off twentyfold, and their changes between like cases by 106%, which missed. The worst are its only two of transition metals: Ti(NMe2)4 with NH3 is ten million times too slow, for no known reason, and Fe(CO)4 with H2, which changes spin, 20,000 times too fast. Its 20 activation energies are off by 7 kJ/mol (42%), which missed. In that order CCSD(T), which lacks that Ti case, is off by 6%, 16%, elevenfold, eightfold and 21%. Four more cases have no calculated rate. Nearly all the rates are of silanes and germanes, and none is of Mo, W, Ru, Rh or Ir, nor of an exchange between centres, a silylation, an addition to an oxo or a transfer of O.", "In 47 random cases with a rate, most of them small, a separate search from other random starts gave one over ten times higher in 1 (2%), by 300,000 times, and over ten times lower in 2.", "DFT refines only the potential's lowest saddle for a stage, unless that fails. "], "molecules": {"TiH(CH3)Cp2": {"spin": "singlet", "reacting_bonds": ["Ti–C 2.14 Å, order 1.08"], "dipole_D": 1.83, "symmetry_number": 1}, "H2": {"spin": "singlet", "reacting_bonds": ["H–H 0.76 Å, order 1.00"], "dipole_D": 0.0, "symmetry_number": 2}, "TiH2Cp2": {"spin": "singlet", "reacting_bonds": ["Ti–H 1.68 Å, order 0.88"], "dipole_D": 2.23, "symmetry_number": 2}, "CH4": {"spin": "singlet", "reacting_bonds": ["H–C 1.10 Å, order 1.00"], "dipole_D": 0.0, "symmetry_number": 12}}, "reaction_enthalpy_at_298_K_kJ_mol": {"ωB97M-V": -45.2, "PW6B95-D3(BJ)": -41.7, "PBE0-D3(BJ)": -46.3, "r²SCAN-D4": -37.3, "range": "9.0 kJ/mol, 21% of their mean size", "signs": "agree"}, "of_which_zero_point_kJ_mol": 13.3, "ωB97M-V_reaction_free_energy_at_1_bar_kJ_mol": {"100 °C": -50.2, "200 °C": -50.9, "300 °C": -51.1, "400 °C": -51.1}, "paths": [{"whole_spin": "singlet", "tries": 184, "path": "The lowest found. A lower one may exist.", "stages": [{"saddle_between": "the reactants' complex and the products' complex, by descents on the potential, whose saddle is like this one", "imaginary_mode_cm-1": "863i", "enthalpy_over_the_free_reactants_at_298_K_kJ_mol": {"ωB97M-V": 43.7, "PW6B95-D3(BJ)": 33.3, "PBE0-D3(BJ)": 19.6, "r²SCAN-D4": 23.3, "range": "24.1 kJ/mol, 80% of their mean size", "signs": "agree"}, "of_which_zero_point_kJ_mol": 21.7, "entropy_at_298_K_J_mol_K": -148.4, "parting": ["Ti–C 2.38 Å, order 0.74", "H–H 0.98 Å, order 0.42"], "forming": ["Ti–H 1.76 Å, order 0.45", "H–C 1.52 Å, order 0.26"], "other_bonds_between_the_two": ["Ti–H 1.76 Å, order 0.31"], "charge_on_the_first_reactants_atoms_e": -0.01, "structure_Å": "Ti 0.00 0.00 0.00; C -1.49 1.28 1.34; H -1.10 2.20 1.82; H -2.09 0.75 2.10; H -2.16 1.59 0.53; C 1.42 1.86 0.02; H 1.79 2.26 0.96; C 2.05 0.85 -0.76; H 3.00 0.37 -0.55; C 1.24 0.62 -1.89; H 1.44 -0.10 -2.69; C 0.11 1.49 -1.83; H -0.70 1.55 -2.56; C 0.24 2.27 -0.66; H -0.46 3.04 -0.33; C -1.61 -1.10 -1.33; H -2.10 -0.59 -2.17; C -2.09 -1.13 0.00; H -2.99 -0.66 0.36; C -1.16 -1.87 0.78; H -1.23 -2.07 1.84; C -0.13 -2.34 -0.09; H 0.70 -2.99 0.19; C -0.41 -1.85 -1.38; H 0.19 -2.03 -2.27; H 1.33 -0.80 0.56; H -0.23 0.50 1.67; H 0.58 -0.05 1.66"}]}], "rates": {"°C": [100, 200, 300, 400], "log10_rate_constant_cm3_per_molecule_and_s": {"ωB97M-V": [-20.1, -18.7, -17.8, -17.2], "PW6B95-D3(BJ)": [-18.6, -17.6, -16.9, -16.4], "PBE0-D3(BJ)": [-16.7, -16.1, -15.6, -15.3], "r²SCAN-D4": [-17.2, -16.5, -16.0, -15.6], "range": [3.4, 2.6, 2.2, 1.9]}, "ωB97M-V_log10_chance_per_collision": [-11.3, -10.0, -9.1, -8.5], "ωB97M-V_limited_at_300_°C_by": "a saddle", "ωB97M-V_tunnelling_factor_at_the_highest_saddle": [1.7, 1.4, 1.2, 1.2]}, "doubts": ["Some of these results are doubtful; see the notes after them."], "notes_on_the_results": {"doubts": ["On the potential the singlet saddle's descent towards the reactants stops in a strained form, about 29 kJ/mol over them. The way between the two wasn't sought, so the barrier may be higher."]}, "run_times": ["search over shapes, conformers and spins, with the learned potential OrbMol-v2 (26 atoms): 209 s on 16 vCPUs (AMD EPYC).", "ωB97X-D3(BJ) relaxations and vibrations, and single points in four functionals, in PySCF, 2 runs (23 to 26 atoms): 2,283 to 2,959 s each on 8 vCPUs (AMD EPYC).", "search over shapes, conformers and spins, with the learned potential OrbMol-v2, 3 runs (2 to 23 atoms): 9 to 129 s each on 4 vCPUs (Intel Xeon).", "ωB97X-D3(BJ) relaxations and vibrations, and single points in four functionals, in PySCF, 2 runs (2 to 5 atoms): 8 to 15 s each on 4 vCPUs (AMD EPYC).", "search for a reaction's path, with the learned potential OrbMol-v2, 2 runs (28 atoms): 1,380 to 1,611 s each on 16 vCPUs (AMD EPYC).", "ωB97X-D3(BJ) saddle search and vibrations, and single points in four functionals, in PySCF (28 atoms): 4,222 s on 8 vCPUs (AMD EPYC)."]}